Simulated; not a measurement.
{"property": "ideal tensile strength", "host": "NbN", "host_structure": "rock-salt", "load": "tension along [2 1 1]", "series": ["Ideal strengths of rock-salt NbN", "The ideal strength of rock-salt crystals in tension along [2 1 1]"], "definition": "The crystal is stretched along [2 1 1], which is z, with its atoms and the other five stresses relaxed. The x axis is along [0 1 -1]. The ideal strength is the first peak of the true stress against the engineering strain, along a path that keeps the cell's periodicity and the symmetry that the load leaves. It is an upper bound for a crystal with no defects, and real ones usually fail far below it.", "method": "r²SCAN, PBEsol and RPBE each relaxed the crystal and followed its own path, in VASP 6.6.1 (a patched build), in a cell of 2 atoms with 6,859 k-points and Methfessel–Paxton smearing of 0.2 eV. All values are from plane waves to 600 eV and the PAW datasets Nb_sv_GW and N_GW_new. Stresses were corrected for the basis's Pulay stress. An optimiser of ours relaxed whatever the load's symmetry leaves free, until what was left should change the stress by about 1% or 0.02 GPa, though a point, even the peak, can be some 6% high where the crystal is about to give way. The highest point was then nudged, within that symmetry, and relaxed again more tightly. A fall of under 2% or 0.12 GPa isn't counted as a peak. The peak is the highest calculated point, so its strain can be off by half a step, and its stress can be about 2% low. The runs had no spin, and at the highest stress a start from parallel moments found no lower state. There is no spin–orbit coupling, zero-point motion or temperature.", "known_errors": "On the cases calculated so far, the main method missed its check against published measurements, most of them taken from abstracts or at second hand: the limit in tension should be at least the strength of the best whiskers, nanowires and sheets, and was 2.4 times that at the median of 31 axes. But it was over 10% below in 5, mostly fcc metals along [1 1 0], whose measurements are themselves doubtful. Over all, the order was right in 84% of the pairs whose measurements differ by over 30%. In a sample of cases, a finer k-mesh with less smearing moved most peaks by under 1%, but several metals' by up to 7%. Where a curve pauses, the mesh can also decide whether that pause counts as the first peak, and so change the value severalfold. Single points in a second code, our DFT code, on the same structures gave most peak stresses within 2%, and all over 1 GPa within 6%. A metal's first slope is less certain than its peak. ", "doubts": ["Some of these results are doubtful; see the notes after them."], "peak_stress_GPa": {"r2SCAN": 38.0, "PBEsol": 41.2, "RPBE": 33.1}, "agreement": "The methods span 8.1 GPa, or 22% of their mean size.", "strain_at_the_peak_percent": {"r2SCAN": 25.0, "PBEsol": 25.0, "RPBE": 22.5}, "how_the_path_ends": {"r2SCAN, PBEsol and RPBE": "The stress passes through a smooth peak."}, "earlier_instability": "Whether a distortion that the path forbids sets in earlier wasn't tested.", "peak_stress_over_modulus_under_this_load_r2SCAN": 0.17, "unstrained_crystal": {"space_group": "Fm-3m (225)", "conventional_cell_to_which_the_indices_refer": {"r2SCAN": {"a_ang": 4.411}, "PBEsol": {"a_ang": 4.381}, "RPBE": {"a_ang": 4.442}}, "modulus_under_this_load_from_the_elastic_constants_r2SCAN_GPa": 224, "the_same_from_a_parabola_through_the_path's_first_three_points_r2SCAN_GPa": 213, "structure_r2SCAN": {"cell_ang": [[0.0, 2.547, 1.801], [-1.56, 0.0, 2.701], [1.56, 0.0, 2.701]], "atoms_ang": ["Nb 0.000 0.000 0.000", "N 0.000 1.273 3.602"]}}, "path_r2SCAN": {"columns": ["strain_percent", "stress_GPa", "energy_meV_per_atom", "volume_change_percent", "strain_along_x_percent", "strain_along_y_percent", "the_Nb–N_bond_that_stretches_most_ang"], "rows": ["0.0 | 0.0 | 0.0 | 0.0 | 0.0 | 0.0 | 2.206", "1.0 | 2.2 | 0.7 | 0.2 | -0.3 | -0.5 | 2.21", "2.5 | 5.72 | 4.6 | 0.6 | -0.7 | -1.1 | 2.219", "5.0 | 11.5 | 18.8 | 1.3 | -1.4 | -2.2 | 2.237", "7.5 | 16.0 | 40.8 | 1.9 | -2.0 | -3.3 | 2.257", "10.0 | 18.0 | 67.9 | 2.2 | -2.5 | -4.7 | 2.275", "12.5 | 20.8 | 97.3 | 2.7 | -2.9 | -6.0 | 2.298", "15.0 | 25.4 | 132.1 | 3.4 | -3.2 | -7.1 | 2.329", "17.5 | 30.3 | 173.8 | 4.4 | -3.4 | -8.0 | 2.368", "20.0 | 34.5 | 221.9 | 5.5 | -3.6 | -8.7 | 2.413", "22.5 | 37.3 | 274.7 | 6.8 | -3.8 | -9.4 | 2.465", "25.0 | 38.0 | 329.7 | 8.1 | -4.2 | -9.8 | 2.524", "26.2 | 37.6 | 357.0 | 8.8 | -4.3 | -9.9 | 2.556", "27.5 | 36.0 | 383.3 | 9.6 | -4.6 | -9.9 | 2.593"]}, "path_PBEsol_strain_percent_and_stress_GPa": "0.0 0.02; 1.0 2.36; 2.5 6.16; 5.0 12.4; 7.5 17.4; 10.0 20.0; 12.5 22.8; 15.0 27.5; 17.5 32.7; 20.0 37.1; 22.5 40.2; 25.0 41.2; 26.2 40.8; 27.5 39.5", "path_RPBE_strain_percent_and_stress_GPa": "0.0 0.0; 1.0 2.11; 2.5 5.46; 5.0 10.9; 7.5 15.2; 10.0 17.4; 12.5 19.9; 15.0 23.9; 17.5 28.0; 20.0 31.3; 22.5 33.1; 25.0 32.6; 27.5 28.5", "at_the_highest_stress_r2SCAN": {"space_group": "C2/m (12)", "stresses_xx_yy_zz_yz_xz_xy_GPa_tension_positive": [-0.01, -0.01, 38.0, 0.0, 0.0, 0.0], "bonds_in_the_cell_with_their_lengths_unstrained_and_here_ang": ["2 Nb–N: 2.21 to 2.52", "4 Nb–N: 2.21 to 2.20"], "structure": {"cell_ang": [[0.0, 2.298, 2.259], [-1.495, 0.0, 3.377], [1.495, 0.0, 3.377]], "atoms_ang": ["Nb 0.000 0.000 0.000", "N 0.000 1.149 4.506"]}}, "notes_on_the_results": {"doubts": ["In r²SCAN this structure is unstable, or nearly so, even with no load: its lowest phonon is 10.63i THz at q = (1, 0, 0), and its stiffness's least eigenvalue 65 GPa. So the values are those of a crystal that may distort only as far as its cell and symmetry allow."]}, "run_times": ["r²SCAN relaxation of the crystal, in VASP (2 atoms): 236 s on 16 vCPUs (AMD EPYC).", "r²SCAN relaxations along the path, in VASP, 3 runs (2 atoms): 517 to 1,397 s each on 16 vCPUs (AMD EPYC, Intel Xeon).", "r²SCAN single point at the peak, and a trial of moments, in VASP (2 atoms): 510 s on 16 vCPUs (AMD EPYC).", "r²SCAN phonons and stiffness of the unstrained crystal, in VASP (32 atoms): 1,717 s on 32 vCPUs (AMD EPYC).", "PBEsol relaxation of the crystal, in VASP (2 atoms): 28 s on 16 vCPUs (Intel Xeon).", "PBEsol relaxations along the path, in VASP (2 atoms): 1,149 s on 16 vCPUs (AMD EPYC).", "RPBE relaxation of the crystal, in VASP (2 atoms): 28 s on 16 vCPUs (AMD EPYC).", "RPBE relaxations along the path, in VASP (2 atoms): 1,403 s on 16 vCPUs (Intel Xeon)."]}